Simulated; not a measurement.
{"property": "how strain changes a point defect's energies", "host": "monoclinic ZrO2", "formula": "ZrO2", "defect": "Sb on a site of Zr", "symbol": "Sb_Zr", "method": "Plane-wave PAW DFT, in a supercell of 144 sites with one k-point away from Γ, Gaussian smearing of 0.01 eV and no symmetry, at 0 K and without vibrations, dispersion or spin–orbit coupling. Each charge starts from its own lowest site, structure and spin, which a search of many sites, rebonded shapes and random moves had found in r²SCAN and HSE06, without strain. HSE06 relaxed the atoms to 0.005 eV/Å without strain, and to 0.01 at each strain of the series. DD-r²SCAN and r²SCAN each moved the atoms again, without strain. Each method has its own lattice and elastic constants, and its cutoff's middle is 510 eV in HSE06, 570 eV in DD-r²SCAN and 570 eV in r²SCAN. DD-r²SCAN is a dielectric-dependent global hybrid on r²SCAN, whose 20.6% of exact exchange is the inverse of r²SCAN's optical permittivity. Each relaxed cell was searched for lower electronic states. A strained one starts from the unstrained structure and magnetic order, so another form may come lower under strain. Dipoles come from the stress less the perfect supercell's, averaged over the defect's own symmetry. Charged formation energies have Kumagai and Oba's correction, with r²SCAN's static permittivity and its slope in the strain. Their dipoles take the band edge's own slope, in place of the program's estimated offset.", "known_error": "Against measurements, and as a share of their mean size, HSE06 missed the volumes of 12 dopants in Si, Ge, GaAs and diamond by 20% on average, the pressure shifts of 16 levels in Si, Ge, GaAs and InP by 19%, and the traceless dipoles of 6 defects in Si and diamond by 26%, with every clear sign right. Most of those levels' shifts are largely the band's own. No other host was checked, and so no oxide or nitride.", "definitions": "Strain and stress are positive in tension. The conventional cell's a lies along x and its b in the plane of x and y, and tensors are listed as xx, yy, zz, yz, xz and xy. The elastic dipole is minus the formation energy's slope in the strain, with the atoms' chemical potentials fixed. The relaxation volume is that energy's slope in the pressure, where 1 Å³ is 6.24 meV/GPa. It's the crystal's change of volume at a fixed number of sites. An atom's listed neighbours are only its nearest, and may leave out bonds that are over about a tenth longer. A charged defect's values depend on where its electrons go, and have the Fermi level tied to the valence band's top unless they name the conduction band. Where a strain splits either edge, dipoles and slopes take its mean, while the series takes the highest valence state and the lowest conduction one. Under biaxial strain the crystal is a film on the named plane with a free face, and under uniaxial stress a bar along the named direction with free sides, both by linear elasticity. The values hold only for the printed form and its copies under the host's symmetry. Any form on an unlike site or along an unlike bond wasn't strained, though it can lie close in energy and have slopes of the other sign.", "notes": [], "host_crystal": {"space_group": "P2_1/c", "a_b_c_Å": {"HSE06": [5.15, 5.197, 5.323], "DD-r²SCAN": [5.135, 5.199, 5.305], "r²SCAN": [5.153, 5.225, 5.33]}, "β_in_HSE06_degrees": 99.6, "volume_per_atom_Å3": {"HSE06": 11.71, "DD-r²SCAN": 11.65, "r²SCAN": 11.8}, "bulk_modulus_GPa": {"HSE06": 203, "DD-r²SCAN": 185, "r²SCAN": 176}, "elastic_constants_in_HSE06_GPa": {"C11": 344, "C12": 177, "C13": 107, "C15": 45, "C22": 393, "C23": 170, "C25": -6, "C33": 293, "C35": 1, "C44": 87, "C46": -10, "C55": 92, "C66": 130}, "band_gap_eV": {"HSE06": 5.3, "DD-r²SCAN": 6.02, "r²SCAN": 4.15}, "gap_under_pressure_meV_per_GPa": {"HSE06": -3.6, "DD-r²SCAN": 1.9, "r²SCAN": 0.8}, "dipole_to_add_per_unit_charge_for_the_conduction_band_in_HSE06_eV": [0.1, 3.7, -3.5, 0.0, -2.1, 0.0]}, "states": [{"charge": 1, "net_spin_μB": 0, "structure_in_HSE06": {"point_group_within_0.1_Å": "1", "in_words": "One Sb has 6 O at 1.95 to 2.09 Å, and lies 0.18 Å from a site of Zr, which in the perfect crystal has 7 neighbours at a mean 2.15 Å.", "nearest_atoms_Å": ["Sb 0.00 0.00 0.00", "O 1.64 1.05 0.19", "O 1.02 -1.45 -0.87", "O -0.71 1.20 -1.45", "O -1.53 -1.12 0.71", "O 0.71 -0.72 1.74", "O -1.09 1.43 1.07"]}, "Bader_charges_and_volumes_in_HSE06": "Sb +3.09 e and 9.0 Å³; the perfect host's O -1.36 e and 12.7 Å³; the perfect host's Zr +2.73 e and 9.8 Å³", "elastic_dipole_eV": {"HSE06": [-3.3, -4.0, 5.1, 1.5, 3.4, 4.7], "DD-r²SCAN": [-4.1, -4.7, 3.8, 1.6, 3.5, 4.8], "r²SCAN": [-3.5, -3.7, 3.4, 1.4, 3.1, 4.3]}, "relaxation_volume_Å3": {"HSE06": -0.1, "DD-r²SCAN": -0.6, "r²SCAN": -0.5}, "relaxation_volume_with_the_Fermi_level_at_the_conduction_band_Å3": {"HSE06": -0.6, "DD-r²SCAN": -0.3, "r²SCAN": -0.4}, "slopes_of_the_formation_energy": {"meV_per_%_of_biaxial_strain": {"(0 0 1)": {"HSE06": 135, "DD-r²SCAN": 139, "r²SCAN": 118}}, "meV_per_%_of_strain_under_uniaxial_stress": {"[1 0 0]": {"HSE06": 41, "DD-r²SCAN": 41, "r²SCAN": 38}}}}, {"charge": -1, "net_spin_μB": 0, "structure_in_HSE06": {"point_group_within_0.1_Å": "1", "in_words": "One Sb has 3 O at 2.03 to 2.07 Å, and lies 0.19 Å from a site of Zr, which in the perfect crystal has 7 neighbours at a mean 2.15 Å.", "nearest_atoms_Å": ["Sb 0.00 0.00 0.00", "O 1.70 1.08 0.25", "O 1.04 -1.55 -0.82", "O 0.62 -0.69 1.85"]}, "Bader_charges_and_volumes_in_HSE06": "Sb +2.10 e and 14.3 Å³", "elastic_dipole_eV": {"HSE06": [15.3, 11.4, 9.7, 0.2, 1.1, 0.0], "DD-r²SCAN": [16.4, 11.7, 11.2, 0.3, 1.2, 0.0], "r²SCAN": [15.2, 10.8, 10.3, 0.3, 1.1, 0.0]}, "relaxation_volume_Å3": {"HSE06": 9.5, "DD-r²SCAN": 11.3, "r²SCAN": 11.0}, "relaxation_volume_with_the_Fermi_level_at_the_conduction_band_Å3": {"HSE06": 10.0, "DD-r²SCAN": 11.0, "r²SCAN": 10.9}, "slopes_of_the_formation_energy": {"meV_per_%_of_biaxial_strain": {"(0 0 1)": {"HSE06": -171, "DD-r²SCAN": -163, "r²SCAN": -152}}, "meV_per_%_of_strain_under_uniaxial_stress": {"[1 0 0]": {"HSE06": -89, "DD-r²SCAN": -103, "r²SCAN": -94}}}}], "levels": [{"transition": "(+1/-1)", "above_the_valence_band_eV": {"HSE06": 3.21, "DD-r²SCAN": 3.72, "r²SCAN": 2.48}, "growth_of_its_distance_from_the_valence_band_meV_per_GPa": {"HSE06": 30, "DD-r²SCAN": 37, "r²SCAN": 36}, "growth_of_its_distance_from_the_conduction_band_meV_per_GPa": {"HSE06": -33, "DD-r²SCAN": -35, "r²SCAN": -35}}], "agreement_of_the_methods": "Each of the defect's volumes and slopes has 3 methods. Of the 8 that aren't close to zero, they agree on every sign, and their range is a median 12% of the largest size. They agree on the order of the charges' volumes.", "series_in_HSE06": {"hydrostatic_pressure": {"volume_change_%": [-1.5, 0.0, 1.5], "pressure_GPa": [2.91, 0.0, -3.05], "band_gap_eV": [5.294, 5.296, 5.311], "charge_+1": {"change_in_formation_energy_meV": [-10, 0, -11], "the_same_at_the_conduction_band_meV": [-13, 0, 4], "mean_distance_from_Sb_to_its_6_nearest_O_Å": [2.008, 2.009, 2.012]}, "charge_-1": {"change_in_formation_energy_meV": [188, 0, -174], "mean_distance_from_Sb_to_its_3_nearest_O_Å": [2.048, 2.046, 2.046]}, "(+1/-1)_above_the_valence_band_eV": [3.313, 3.213, 3.132]}, "biaxial_strain_on_(0 0 1)": {"strain_%": [-2.0, -1.0, 0.0, 1.0, 2.0], "stress_GPa": [-8.19, -4.09, 0.0, 3.97, 7.74], "volume_change_per_unit_strain": 1.05, "band_gap_eV": [5.553, 5.396, 5.296, 5.226, 5.17], "rise_of_the_valence_top_beyond_its_mean_slope_meV": [-42, -12, 0, -10, -36], "charge_+1": {"change_in_formation_energy_meV": [-335, -152, 0, 117, 204], "the_same_at_the_conduction_band_meV": [-78, -53, 0, 47, 78], "mean_distance_from_Sb_to_its_6_nearest_O_Å": [1.992, 2.0, 2.009, 2.017, 2.023]}, "charge_-1": {"change_in_formation_energy_meV": [339, 173, 0, -169, -334], "mean_distance_from_Sb_to_its_3_nearest_O_Å": [2.039, 2.042, 2.046, 2.049, 2.052]}, "(+1/-1)_above_the_valence_band_eV": [3.55, 3.376, 3.213, 3.07, 2.944]}, "uniaxial_stress_along_[1 0 0]": {"strain_%": [-1.0, 0.0, 1.0], "stress_GPa": [-2.3, 0.0, 2.43], "volume_change_per_unit_strain": 0.47, "band_gap_eV": [5.296, 5.296, 5.285], "charge_+1": {"change_in_formation_energy_meV": [-40, 0, 40], "the_same_at_the_conduction_band_meV": [-40, 0, 28], "mean_distance_from_Sb_to_its_6_nearest_O_Å": [2.008, 2.009, 2.01]}, "charge_-1": {"change_in_formation_energy_meV": [88, 0, -91], "mean_distance_from_Sb_to_its_3_nearest_O_Å": [2.049, 2.046, 2.043]}, "(+1/-1)_above_the_valence_band_eV": [3.277, 3.213, 3.148]}}, "run_times": ["HSE06 relaxation and search for lower states of the perfect supercell, in the DFT code (144 atoms): 37 s on one H200.", "HSE06 relaxation and search for lower states, in the DFT code, 2 runs (144 atoms): 33 to 43 s each on one H100.", "HSE06 relaxations and searches for lower states under strain of the perfect supercell, in the DFT code, 2 runs (144 atoms): 54 to 107 s each on one H100.", "HSE06 relaxations and searches for lower states under strain of the perfect supercell, in the DFT code (144 atoms): 51 s on one H200.", "HSE06 relaxations and searches for lower states under strain, in the DFT code, 2 runs (144 atoms): 210 to 220 s each on one H100.", "DD-r²SCAN relaxation and search for lower states of the perfect supercell, in the DFT code (144 atoms): 49 s on one H200.", "DD-r²SCAN relaxation and search for lower states, in the DFT code, 2 runs (144 atoms): 46 to 48 s each on one H100.", "r²SCAN relaxation and search for lower states of the perfect supercell, in the DFT code (144 atoms): 147 s on 8 vCPUs (AMD EPYC).", "r²SCAN relaxation and search for lower states, in the DFT code, 2 runs (144 atoms): 214 to 446 s each on 8 vCPUs (AMD EPYC, Intel Xeon)."]}